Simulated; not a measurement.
{"formula": "SrP15", "space_group": "P-1", "property": "relaxed structure and formation energy", "method": {"name": "r²SCAN+rVV10", "program": "dft", "known_error": "On layered crystals in our tests, it missed measured formation enthalpies by 0.08 eV per atom and volumes by 1.9% on average. Its competing phases and elements may have used any of our builds. Put on one zero, their energies agreed within 0.13 meV per atom in nine of ten, but about one magnetic run in fifty ended in another state."}, "notes": ["A learned potential took the relaxation's first steps, and DFT finished it. No distortion of lower symmetry was looked for, except any that an order of spins or orbitals brings, so the crystal may be unstable against one.", "The hull is built from a list of measured and predicted phases of these elements, in the same method. Most of those were relaxed by a learned potential and then loosely by DFT, which in a few left the potential's cell as it was.", "The states at the Fermi level are averaged over about 0.1 eV.", "A label such as P1 counts that element's sites, in the structure's order.", "The formation energy is relative to fcc Sr (ferromagnetic in r²SCAN+rVV10, unlike the real metal; the moments lower that metal by about 8 meV per Sr atom) and black P (measured enthalpies usually start from red P or else from white P, which lies higher).", "Our list of phases has no other structure of this formula, so none was compared."], "values": {"formation_energy_eV_per_atom": -0.176, "energy_above_hull_meV_per_atom": 38, "cohesive_energy_eV_per_atom": 3.62, "band_gap_eV": 0.0, "states_at_fermi_level_per_eV_per_atom": 0.3, "unenhanced_sommerfeld_coefficient_mJ_per_K2_per_mol_of_atoms": 0.71, "density_g_per_cm3": 2.71, "volume_Å3_per_atom": 21.18, "magnetic_order": "none", "dimensions_of_bonding": 2, "is_polar": false, "nearest_neighbours_Å": {"P–P": 2.17, "Sr–P": 3.1}, "neighbours": {"Sr": "10 P at 3.10 to 3.76 Å [1 more P at 4.44 Å]", "P1, P2, P9, P10 and P13": "3 P at 2.18 to 2.28 Å", "P3, P7 and P15": "3 P at 2.17 to 2.34 Å and 1 Sr at 3.10 to 3.12 Å", "P4 and P11": "3 P at 2.19 to 2.39 Å", "P5": "2 P at 2.17 and 2.18 Å (97° apart) and 2 Sr at 3.14 and 3.19 Å", "P6 and P14": "3 P at 2.19 to 2.28 Å", "P8": "3 P (1 at 2.19, 1 at 2.20 and 1 at 2.34 Å) and 2 Sr at 3.34 and 3.76 Å", "P12": "3 P (1 at 2.17 and 2 at 2.22 Å) and 1 Sr at 3.18 Å"}, "lowest_mixture_of_other_formulas": [{"formula": "SrP7", "space_group": "P2_1/c", "share_of_atoms": 0.5, "formation_energy_eV_per_atom": -0.427, "structure_is_by_analogy": true}, {"formula": "P", "share_of_atoms": 0.5}], "energy_above_that_mixture_meV_per_atom": 38}, "structure": {"cell": {"a": 6.963, "b": 9.102, "c": 11.438, "alpha": 91.38, "beta": 101.1, "gamma": 106.98}, "sites": [["Sr", "2i", 0.2076, 0.2133, 0.4961], ["P", "2i", 0.0044, 0.3485, 0.9123], ["P", "2i", 0.0325, 0.8923, 0.1502], ["P", "2i", 0.0416, 0.4381, 0.3343], ["P", "2i", 0.0869, 0.7656, 0.7945], ["P", "2i", 0.1257, 0.9017, 0.3437], ["P", "2i", 0.2319, 0.5812, 0.2228], ["P", "2i", 0.2555, 0.4922, 0.6722], ["P", "2i", 0.2696, 0.8766, 0.667], ["P", "2i", 0.3216, 0.983, 0.086], ["P", "2i", 0.3039, 0.4584, 0.87], ["P", "2i", 0.3333, 0.6927, 0.9383], ["P", "2i", 0.366, 0.7934, 0.3471], ["P", "2i", 0.384, 0.23, 0.1303], ["P", "2i", 0.4458, 0.0907, 0.7794], ["P", "2i", 0.4787, 0.7163, 0.6717]], "relaxed_in": "r²SCAN+rVV10", "before_relaxation": {"source": "a guess, made by putting other elements into another crystal's structure, and relaxing or resizing it with learned potentials", "space_group": "P-1", "cell": {"a": 6.997, "b": 9.314, "c": 12.293, "alpha": 91.84, "beta": 101.82, "gamma": 107.91}, "sites": [["Sr", "2i", 0.2074, 0.2201, 0.4939], ["P", "2i", 0.0153, 0.3392, 0.8888], ["P", "2i", 0.0166, 0.895, 0.1724], ["P", "2i", 0.0319, 0.4465, 0.3363], ["P", "2i", 0.1056, 0.7548, 0.7884], ["P", "2i", 0.1138, 0.9082, 0.3536], ["P", "2i", 0.2203, 0.5995, 0.2394], ["P", "2i", 0.252, 0.4867, 0.6699], ["P", "2i", 0.2765, 0.8624, 0.6643], ["P", "2i", 0.3011, 0.9852, 0.1104], ["P", "2i", 0.3139, 0.4585, 0.8519], ["P", "2i", 0.3462, 0.6901, 0.9163], ["P", "2i", 0.3589, 0.8089, 0.357], ["P", "2i", 0.3725, 0.2304, 0.1479], ["P", "2i", 0.463, 0.0781, 0.7636], ["P", "2i", 0.4839, 0.7184, 0.67]]}}, "notes_on_the_results": {"notes": ["Through its 10 P, Sr shares a face with 1 Sr.", "The strongest bonds, judged by their lengths, form layers, and the shortest contact between those is P–P at 3.11 Å.", "The relaxed crystal is itself among the listed phases, one built by analogy with a form of AgP₁₅.", "No lower state came from starting with parallel or opposed spins.", "Its Fermi level lies about 0.7 eV above a gap of about 0.8 eV, with 2 electrons between them for every 32 atoms."]}, "run_times": {"relaxation_and_ground_state": ["The learned potential PET-MAD, first guess at the structure, which DFT may not use (32 atoms): 13 s on 4 vCPUs (AMD EPYC).", "r²SCAN+rVV10 single point, 15 runs: from 11 s (32 atoms, 12 k-points, spin-polarised) to 68 s (32 atoms, 60 k-points, spin-polarised, light settings) on 16 vCPUs, summing to 8.7 min.", "r²SCAN+rVV10 relaxation, 3 runs (32 atoms): from 24 s (140 k-points, 2 steps) to 87 s (60 k-points, 13 steps) on 16 vCPUs (AMD EPYC), summing to 2.8 min.", "r²SCAN+rVV10 single point with band energies (32 atoms, 72 k-points, bands at 214 k-points): 45 s on 16 vCPUs (AMD EPYC).", "Together these used 3.3 vCPU-hours."]}}